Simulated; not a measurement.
{"formula": "KAc2TaO6", "space_group": "C2/m", "property": "orbital make-up of the electronic states", "method": {"name": "r²SCAN, with Löwdin's projections of the states", "program": "our DFT code", "known_error": "In our tests on 61 crystals, our DFT code and VASP agreed within 0.05 eV on a centre and 1 point on a share nine times in ten, but another choice of orbitals often changes a share by 10 to 60% of itself, and typically moves a centre by 0.1 eV, or by 0.3 for an early metal's d and 0.7 for a metal's p."}, "notes": ["Our DFT code projects the states on free atoms' orbitals, made orthogonal by Löwdin's method, and our own script averages over energy, so counts and shares are approximate.", "A shell's centre is the mean energy of the middle 80% of its filled states, over all its element's atoms, and its marks are the means around their 10% and 90% points. Its count includes its share of the bonds, so a formally empty shell has one too.", "What a shell has below the lowest energy that is counted, as in the 2s bands of N, O and F, is left out, so its count can be short.", "Energies are from the valence-band top, and states are counted down to −12 eV, or −17 for K 3p. A shell may have gaps between its marks, so its centre is a mean and needn't be a level. Weight in a distant band can pull a mark far out, and the centre too.", "The shares of the highest filled and the lowest empty state are means over any states that are degenerate with them. Those within 0.3 eV can differ, since a flatter band nearby can outweigh that state.", "The rest of the states lies in shells that aren't named, such as most elements' outer s, or in no orbital, as between the atoms. Most metals' empty p shells aren't projected on, so their neighbours' counts and shares take in part of that weight.", "The d shell of Ac is wide enough to take in part of the neighbours' states, so its weight in the filled states can be too high.", "The f shell of Ac is empty in the free atom, so its count is mixed in from other states, and its weight in the filled states depends much on the projection.", "r²SCAN puts the empty f levels of Ac too low, so their share of the lowest empty states can be too high.", "These states are calculated without spin–orbit coupling, which would split Ta 5d.", "The remaining notes are on the crystal's structure and ground state.", "In a wide-gap oxide of Ti, V, Nb, Ta, Mo or W, the gap in r²SCAN is typically 0 to 15% below the measured edge of absorption, by our tests."], "structure": {"cell": {"a": 13.072, "b": 5.936, "c": 9.115, "beta": 106.22}, "sites": [["K", "4i", 0.1145, 0, 0.486], ["Ac", "4i", 0.1302, 0, 0.9263], ["Ac", "4i", 0.4091, 0, 0.7869], ["Ta", "4i", 0.3402, 0, 0.2976], ["O", "4g", 0, 0.2534, 0], ["O", "4i", 0.3185, 0, 0.4883], ["O", "8j", 0.0512, 0.2747, 0.7018], ["O", "8j", 0.2397, 0.2253, 0.1728]], "relaxed_in": "r²SCAN", "starting_structure": "a guess, made by putting other elements into another crystal's structure, and relaxing or resizing it with learned potentials"}, "values": {"filled_shells": {"K 3p": {"electrons_per_atom": 5.9, "centre_eV": -12.35, "lower_mark_eV": -12.6, "upper_mark_eV": -12.0}, "Ac 6d": {"electrons_per_atom": 1.1, "centre_eV": -2.04, "lower_mark_eV": -3.5, "upper_mark_eV": -0.7}, "Ac 5f": {"electrons_per_atom": 0.4, "centre_eV": -1.41, "lower_mark_eV": -4.3, "upper_mark_eV": -0.3}, "Ta 5d": {"electrons_per_atom": 2.4, "centre_eV": -3.11, "lower_mark_eV": -3.5, "upper_mark_eV": -2.4}, "O 2p": {"electrons_per_atom": 4.9, "centre_eV": -1.68, "lower_mark_eV": -3.3, "upper_mark_eV": -0.3}}, "shares_within_0.3_eV_of_the_valence_band_top_percent": {"O 2p": 90, "Ac 5f": 4, "Ac 6d": 2, "the rest": 4}, "shares_within_0.3_eV_of_the_conduction_band_bottom_percent": {"Ac 6d": 48, "O 2p": 16, "Ta 5d": 14, "Ac 5f": 8, "the rest": 13}, "shares_of_the_highest_filled_state_percent": {"O 2p": 91, "Ac 5f": 4, "Ac 6d": 1, "the rest": 4}, "shares_of_the_lowest_empty_state_percent": {"Ac 6d": 60, "O 2p": 14, "Ta 5d": 13, "Ac 5f": 5, "the rest": 8}}, "ground_state": {"method": "r²SCAN", "program": "our DFT code", "energy_above_hull_meV_per_atom": 0, "magnetic_order": "none"}, "notes_on_the_results": {"notes": ["The highest energy at which K 3p holds most of the states is −12.25 eV, with no empty range between that and the next filled states."]}, "run_times": {"this_property": ["Our DFT code, r²SCAN single point with density of states (20 atoms, 75 k-points, 847-point k-mesh for the density of states): 72 s on 16 vCPUs (Intel Xeon)."]}}